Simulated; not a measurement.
{"series": "Adsorption of the hydrides of Si, P, S and Cl on amorphous Al₂O₃ with 7.2 OH per nm², beyond DFT", "what_changes": "the element", "about": "These values are gathered from the members' own records, and the series may have further members that aren't given here. A pair of members is compared in the methods that have both. The methods disagree on it if two put it in opposite orders, each by more than any stated margin, and it's otherwise too close to tell if one is within that margin. Signs are counted likewise. A percentage is null where the mean size is within the margin. Agreement between methods doesn't show that they're right.", "quantities": [{"quantity": "adsorption energy, in eV", "methods_and_checks": ["Plane-wave PAW DFT, with one adsorbate in a periodic slab's cell. A learned potential proposed the poses, r²SCAN+rVV10 relaxed the best, and the other functionals took its lowest structure, which they relaxed again on metals and left as it was elsewhere, so another form may be lower in them. Each value is for the lowest structure found in which the adsorbate stays whole, counted from the clean slab and the free adsorbate, and is negative for binding. A member that reacted in every start, or in effect in its lowest structure, is missing. Reactions weren't searched for and no barrier was calculated, so a member with no remark on a lower product may be only metastable too. Members can also differ in their cell, as each one's coverage shows, and unlike surfaces in their slab's thickness and in how fully they're ended. The methods beyond DFT are single points on r²SCAN+rVV10's structures. The RPA takes the whole slab and PBEsol's orbitals, and rSE adds renormalised single excitations. A CCSD(T)-corrected value is RPA+rSE's on the slab, or failing that r²SCAN+rVV10's, plus CCSD(T)'s difference from it on a capped cluster."], "members": [{"member": "SiH4", "note": "0.9 per nm²; no bond to the surface, with 1 O–H bond of the slab opened; counted from a metastable form of the clean slab; in r²SCAN+rVV10 its class is unchecked against measurements; in RPA+rSE its class is unchecked against measurements", "RPA+rSE": -0.43, "RPA": -0.3, "r²SCAN+rVV10": -0.46, "rev-vdW-DF2": -0.36, "RPBE-D3": -0.39, "HSE06-D3": -0.53, "ωB97M-V": -0.51}, {"member": "PH3", "note": "0.9 per nm²; P bonded to the surface's Al at 2.64 Å; counted from a metastable form of the clean slab; in r²SCAN+rVV10 its class is unchecked against measurements; in RPA+rSE its class is unchecked against measurements", "RPA+rSE": -0.49, "RPA": -0.35, "r²SCAN+rVV10": -0.5, "rev-vdW-DF2": -0.46, "RPBE-D3": -0.47, "HSE06-D3": -0.57, "ωB97M-V": -0.49}, {"member": "H2S", "note": "0.9 per nm²; hydrogen-bonded; counted from a metastable form of the clean slab; in r²SCAN+rVV10 its class is unchecked against measurements; in RPA+rSE its class is unchecked against measurements", "RPA+rSE": -0.55, "RPA": -0.41, "r²SCAN+rVV10": -0.62, "rev-vdW-DF2": -0.59, "RPBE-D3": -0.6, "HSE06-D3": -0.65, "ωB97M-V": -0.53}, {"member": "HCl", "note": "0.9 per nm²; hydrogen-bonded; counted from a metastable form of the clean slab; the search also met a lower product of a reaction, at -1.43 eV in r²SCAN+rVV10; in r²SCAN+rVV10 its class is unchecked against measurements; in RPA+rSE its class is unchecked against measurements", "RPA+rSE": -0.45, "RPA": -0.33, "r²SCAN+rVV10": -0.53, "rev-vdW-DF2": -0.48, "RPBE-D3": -0.5, "HSE06-D3": -0.53, "ωB97M-V": -0.47}], "agreement": {"margin": 0.05, "all methods": {"on_each_member's_sign": {"agree": 4, "disagree": 0}, "on_each_pair's_order": {"agree": 1, "disagree": 0, "too_close_to_tell": 5}}, "RPA against RPA+rSE": {"on_each_member's_sign": {"agree": 4, "disagree": 0}, "on_each_pair's_order": {"agree": 3, "disagree": 0, "too_close_to_tell": 3}, "mean_difference": 0.133, "mean_absolute_difference_as_percent_of_the_mean_size": 27.6, "mean_absolute_difference_in_changes_between_members_as_percent_of_their_mean_size": 17.5}, "r²SCAN+rVV10 against RPA+rSE": {"on_each_member's_sign": {"agree": 4, "disagree": 0}, "on_each_pair's_order": {"agree": 3, "disagree": 0, "too_close_to_tell": 3}, "mean_difference": -0.0475, "mean_absolute_difference_as_percent_of_the_mean_size": 9.9, "mean_absolute_difference_in_changes_between_members_as_percent_of_their_mean_size": 62.5}, "rev-vdW-DF2 against RPA+rSE": {"on_each_member's_sign": {"agree": 4, "disagree": 0}, "on_each_pair's_order": {"agree": 4, "disagree": 0, "too_close_to_tell": 2}, "mean_difference": 0.0075, "mean_absolute_difference_as_percent_of_the_mean_size": 8.9, "mean_absolute_difference_in_changes_between_members_as_percent_of_their_mean_size": 97.5}, "RPBE-D3 against RPA+rSE": {"on_each_member's_sign": {"agree": 4, "disagree": 0}, "on_each_pair's_order": {"agree": 4, "disagree": 0, "too_close_to_tell": 2}, "mean_difference": -0.01, "mean_absolute_difference_as_percent_of_the_mean_size": 8.3, "mean_absolute_difference_in_changes_between_members_as_percent_of_their_mean_size": 85.0}, "HSE06-D3 against RPA+rSE": {"on_each_member's_sign": {"agree": 4, "disagree": 0}, "on_each_pair's_order": {"agree": 3, "disagree": 0, "too_close_to_tell": 3}, "mean_difference": -0.09, "mean_absolute_difference_as_percent_of_the_mean_size": 18.8, "mean_absolute_difference_in_changes_between_members_as_percent_of_their_mean_size": 20.0}, "ωB97M-V against RPA+rSE": {"on_each_member's_sign": {"agree": 4, "disagree": 0}, "on_each_pair's_order": {"agree": 1, "disagree": 0, "too_close_to_tell": 5}, "mean_difference": -0.02, "mean_absolute_difference_as_percent_of_the_mean_size": 6.2, "mean_absolute_difference_in_changes_between_members_as_percent_of_their_mean_size": 80.0}}}]}